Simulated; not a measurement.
{"formula": "LuSeF", "space_group": "Pnma", "property": "effective masses", "method": {"name": "r²SCAN without spin–orbit coupling or phonons, as the bare bands' conductivity masses, averaged over each edge's carriers at 300 K", "program": "The DFT code and BoltzTraP2 26.3.1", "known_error": "In our tests against HSE06 with spin–orbit coupling, r²SCAN's mean masses were 8% off for the electrons of 12 semiconductors and 13% off for the holes of nine, which were mostly too light."}, "notes": ["A carrier's mass is the harmonic mean over directions.", "The distance to the next band is the least at one k-point, among the states within 0.1 eV of the edge.", "Spin–orbit coupling on its heavy atoms can change the masses markedly.", "r²SCAN puts lutetium's filled 4f level too high, so it may form the valence top here or mix into it, where a real crystal's doesn't.", "Coordinates of k are in the reciprocal axes of the conventional cell.", "The remaining notes are on the crystal's structure and ground state.", "The gap in r²SCAN is typically 20 to 30% too narrow, by our tests."], "caution": "The crystal's structure or ground state is in some doubt; see the notes after the results.", "structure": {"cell": {"a": 9.738, "b": 4.022, "c": 6.2}, "sites": [["Lu", "4c", 0.078, 0.25, 0.2347], ["Se", "4c", 0.3331, 0.25, 0.0347], ["F", "4c", 0.4681, 0.25, 0.5928]], "relaxed_in": "r²SCAN", "starting_structure": "a guess, made by putting other elements into another crystal's structure, and relaxing or resizing it with learned potentials"}, "values": {"electron_mass_mₑ": 1.5, "electron_masses_by_direction_mₑ": {"along a": 0.68, "along b": 2.1, "along c": 22}, "electron_density_of_states_mass_mₑ": 4.8, "effective_density_of_conduction_states_at_300_K_per_cm3": 2.7e+20, "conduction_bottom_at": "zone-boundary point k = (0, 0.5, 0.5)", "distance_to_the_next_conduction_band_eV": 0.0, "hole_mass_mₑ": 0.72, "hole_masses_by_direction_mₑ": {"along b": 0.34, "along a": 1.1, "along c": 2.7}, "hole_density_of_states_mass_mₑ": 0.95, "effective_density_of_valence_states_at_300_K_per_cm3": 2.3e+19, "valence_top_at": "Γ", "distance_to_the_next_valence_band_eV": 0.36}, "ground_state": {"method": "r²SCAN", "program": "dft", "energy_above_hull_meV_per_atom": 0, "magnetic_order": "none"}, "notes_on_the_results": {"notes": ["Two bands meet at the conduction bottom, to within 5 meV.", "The remaining notes are on the crystal's structure and ground state.", "Only estimates put some other structures of this formula higher, so one may still be lower. They rest partly on a stored DFT result in the DFT code's r²SCAN+rVV10, shifted by a fit to the scale of the DFT code's r²SCAN, and partly on a structure that a learned potential relaxed, and DFT didn't."]}, "run_times": {"this_property": ["r²SCAN single point with band energies, 2 runs (12 atoms, 36 k-points): 12 s (bands at 1 k-point) and 20 s (bands at 48 k-points) on 4 vCPUs (Intel Xeon).", "r²SCAN single point with band energies, 5 runs (12 atoms, 36 k-points): from 11 s (bands at 250 k-points) to 27 s (bands at 135 k-points) on 16 vCPUs (Intel Xeon), summing to 1.8 min.", "BoltzTraP2, band interpolation and Boltzmann transport (12 atoms, 6 bands, 658 irreducible k-points): 20 s on 4 vCPUs (AMD EPYC).", "Together these used 31 vCPU-minutes."]}}